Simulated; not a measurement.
{"material": "amorphous Si₄₈La₄₇Ti₅ oxide", "family": "silicate, aluminate and oxynitride glasses", "design": {"Al": 0, "Mg": 0, "Sr": 0, "La": 47, "Y": 0, "Sc": 0, "Ta": 0, "Ti": 5, "nitrogen": 0}, "nominal_atomic_percent": {"Si": 17.36, "La": 17.0, "Ti": 1.81, "O": 63.83}, "method": "One small cell of this glass, which a learned potential quenched from the melt. r²SCAN in the DFT code relaxed the atoms without spin, in a cell whose volume the potential had set, and HSE06 was run on the result. A gap lies between a cell's highest filled and lowest empty levels at Γ, so tail and defect states count. The formation energy is from the elements' crystals and O₂ and N₂ molecules, with no correction. The quench is many orders of magnitude faster than any real melt's, and the glass has no hydrogen or pores, so a deposited film may be denser or lighter. This composition may crystallise or unmix when it is really melted.", "check_against_measurements": "None of these values has been checked against measurements.", "atoms_in_the_cell": {"La": 14, "O": 51, "Si": 14, "Ti": 1}, "shows_crystalline_order": false, "formation_energy_ev_per_atom": -3.364, "r2scan_gap_ev": 3.777, "hse06_gap_ev": 5.118, "relaxation": {"converged": true, "steps": 11, "energy_change_ev": -0.128, "largest_force_left_ev_per_angstrom": 0.049}, "structure_from_the_learned_potential": {"cubic_cell_side_angstrom": 10.561, "positions_angstrom": {"La": [[6.408, 9.874, 6.627], [4.442, 5.304, 5.221], [6.765, 8.35, 9.975], [8.57, 4.604, 4.158], [3.502, 1.839, 6.837], [9.831, 1.219, 7.601], [5.441, 5.524, 1.4], [1.947, 0.28, 0.194], [1.906, 4.029, 2.29], [1.741, 5.313, 8.781], [8.059, 5.055, 8.224], [10.442, 7.21, 6.051], [5.578, 9.838, 2.729], [9.713, 8.184, 2.136]], "O": [[4.259, 3.451, 1.372], [9.037, 5.338, 6.236], [4.665, 7.987, 0.943], [8.105, 10.217, 3.132], [5.989, 2.188, 10.27], [2.858, 3.534, 4.977], [5.6, 0.81, 4.656], [7.069, 7.907, 2.165], [0.063, 1.454, 9.847], [4.179, 0.688, 0.971], [3.907, 4.287, 8.05], [0.366, 3.998, 4.281], [3.974, 10.006, 6.177], [5.905, 5.657, 7.026], [0.618, 10.046, 2.208], [1.957, 0.059, 4.567], [1.49, 3.522, 0.019], [3.381, 8.51, 4.008], [3.013, 5.993, 0.233], [7.27, 0.064, 9.05], [10.221, 1.107, 4.074], [8.253, 5.849, 10.458], [10.254, 3.881, 8.739], [8.495, 0.213, 5.796], [1.751, 1.736, 2.441], [5.66, 5.948, 9.566], [9.282, 8.615, 10.384], [1.433, 5.299, 6.344], [7.476, 4.468, 1.967], [6.022, 1.796, 2.344], [6.236, 6.049, 3.815], [0.936, 7.442, 3.904], [3.61, 6.816, 7.913], [5.726, 3.528, 4.519], [8.614, 7.249, 4.206], [8.141, 7.847, 8.13], [1.093, 2.593, 6.616], [6.231, 8.547, 4.619], [7.854, 2.562, 8.362], [2.039, 8.511, 6.402], [9.462, 3.466, 0.66], [2.591, 8.544, 9.823], [3.191, 6.016, 3.181], [2.711, 0.163, 8.417], [9.849, 5.652, 2.064], [10.552, 6.963, 8.529], [5.555, 1.423, 7.7], [2.147, 7.978, 1.697], [10.213, 9.513, 7.966], [5.077, 8.963, 8.413], [7.87, 2.132, 4.134]], "Si": [[1.337, 3.847, 5.576], [4.777, 5.69, 8.221], [2.38, 7.429, 3.224], [0.004, 3.062, 10.098], [9.607, 8.283, 8.821], [5.042, 2.072, 1.034], [6.212, 2.126, 3.96], [8.667, 0.664, 4.237], [6.665, 1.578, 8.897], [3.16, 7.581, 0.45], [2.776, 9.4, 5.273], [1.005, 0.607, 3.312], [8.774, 4.908, 1.087], [7.061, 7.444, 3.769]], "Ti": [[3.311, 8.971, 8.047]]}}, "structure_relaxed_by_dft": {"cubic_cell_side_angstrom": 10.561, "positions_angstrom": {"La": [[6.422, 9.851, 6.646], [4.419, 5.323, 5.223], [6.79, 8.318, 10.008], [8.537, 4.597, 4.162], [3.528, 1.847, 6.822], [9.85, 1.246, 7.586], [5.438, 5.48, 1.357], [1.916, 0.281, 0.196], [1.788, 4.073, 2.288], [1.74, 5.288, 8.74], [8.039, 5.023, 8.236], [10.426, 7.193, 6.034], [5.566, 9.858, 2.747], [9.712, 8.211, 2.152]], "O": [[4.232, 3.441, 1.379], [9.027, 5.329, 6.233], [4.674, 7.976, 0.918], [8.191, 10.186, 3.141], [5.949, 2.202, 10.275], [2.86, 3.54, 4.968], [5.638, 0.803, 4.66], [7.08, 7.936, 2.134], [0.063, 1.45, 9.849], [4.165, 0.68, 0.998], [3.918, 4.301, 7.969], [0.341, 3.968, 4.297], [3.988, 9.956, 6.206], [5.906, 5.692, 6.995], [0.663, 10.048, 2.269], [2.026, 0.109, 4.592], [1.459, 3.542, 0.014], [3.362, 8.511, 4.015], [3.01, 6.011, 0.191], [7.23, 0.032, 9.127], [10.259, 1.075, 4.163], [8.26, 5.842, 10.455], [10.231, 3.857, 8.732], [8.47, 0.198, 5.81], [1.73, 1.77, 2.472], [5.68, 5.932, 9.537], [9.334, 8.571, 10.398], [1.449, 5.325, 6.306], [7.489, 4.493, 1.969], [6.014, 1.777, 2.355], [6.199, 6.071, 3.759], [0.909, 7.476, 3.872], [3.616, 6.835, 7.905], [5.775, 3.53, 4.52], [8.597, 7.21, 4.171], [8.136, 7.858, 8.148], [1.137, 2.629, 6.638], [6.255, 8.55, 4.599], [7.848, 2.512, 8.384], [1.995, 8.542, 6.402], [9.447, 3.446, 0.662], [2.582, 8.572, 9.827], [3.138, 6.02, 3.18], [2.711, 0.191, 8.427], [9.901, 5.606, 2.043], [0.008, 6.978, 8.489], [5.574, 1.403, 7.704], [2.16, 7.984, 1.682], [10.186, 9.541, 7.978], [5.043, 8.972, 8.445], [7.899, 2.117, 4.126]], "Si": [[1.348, 3.86, 5.57], [4.784, 5.706, 8.19], [2.363, 7.445, 3.209], [10.544, 3.053, 10.096], [9.619, 8.284, 8.818], [5.015, 2.067, 1.051], [6.245, 2.127, 3.963], [8.692, 0.649, 4.261], [6.657, 1.544, 8.929], [3.166, 7.591, 0.431], [2.775, 9.399, 5.288], [1.029, 0.624, 3.351], [8.789, 4.898, 1.08], [7.051, 7.442, 3.729]], "Ti": [[3.309, 8.992, 8.052]]}}, "run_times": ["a learned potential's quench at 7 K/ps in LAMMPS, 4 melts to a run, 4 runs (398 to 401 atoms): 3,595 to 5,019 s each on 4 vCPUs (AMD EPYC).", "a learned potential's quench of 6 small cells in LAMMPS (80 atoms): 300 s on 4 vCPUs (AMD EPYC).", "r²SCAN relaxation, 6 runs (78 to 83 atoms): 42 to 97 s each on 16 vCPUs (AMD EPYC, Intel Xeon).", "r²SCAN single point, 6 runs (78 to 83 atoms): 9 to 14 s each on 16 vCPUs (AMD EPYC).", "HSE06 single point, 6 runs (78 to 83 atoms): 18 to 38 s each on 16 vCPUs (AMD EPYC)."]}